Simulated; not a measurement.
{"formula": "FrRb5F6", "space_group": "C2/m", "property": "Bader charges", "method": {"name": "r²SCAN, with Bader's analysis of the density", "program": "our DFT code", "known_error": "In our tests on over 100 crystals, our DFT code's and VASP's mean charges of an element differed by 0.01 e in the median, and by about 0.3 e at most, in perchlorates, where our DFT code's match a calculation with all the electrons."}, "notes": ["A Bader charge is not an oxidation state: in a salt it's usually smaller, and in an alloy it also counts how the atoms share the space.", "Our own script averages the atoms' charges, and gives any maximum of the density on a bond between two like atoms of a non-metal or metalloid to those atoms.", "The values leave out spin–orbit coupling.", "The remaining notes are on the crystal's structure and ground state.", "Nearly all the compounds of Fr from which the hull is built are copies of like elements' compounds, so a missing competing phase is likelier than usual.", "The gap of a halide in r²SCAN is typically 25 to 35% too narrow, by our tests.", "With spin–orbit coupling a gap in r²SCAN is usually too narrow, so it needn't be nearer the real one than the gap without."], "values": {"mean_charges_e": {"Fr": 0.91, "Rb": 0.88, "F": -0.89}, "mean_basin_volumes_Å3": {"Fr": 38.7, "Rb": 26.6, "F": 18.4}}, "structure": {"cell": {"a": 7.024, "b": 12.157, "c": 7.016, "beta": 109.51}, "sites": [["Fr", "2a", 0, 0, 0], ["Rb", "2d", 0, 0.5, 0.5], ["Rb", "4g", 0, 0.3331, 0], ["Rb", "4h", 0, 0.1653, 0.5], ["F", "4i", 0.2633, 0, 0.7422], ["F", "8j", 0.2392, 0.3252, 0.7426]], "relaxed_in": "r²SCAN", "starting_structure": "a guess, made by putting other elements into another crystal's structure, with its cell estimated from like compounds, by learned potentials and a fit to DFT's volumes"}, "ground_state": {"method": "r²SCAN", "program": "our DFT code", "energy_above_hull_meV_per_atom": 9, "magnetic_order": "none"}, "run_times": {"this_property": ["Our DFT code, r²SCAN single point with Bader charges (12 atoms, 135 k-points): 36 s on 4 vCPUs (Intel Xeon)."]}}